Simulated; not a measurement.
{"material": "TaIr3", "structure_type": "space group Pm-3m", "space_group": "Pm-3m (221)", "method": "Plane-wave PAW DFT, on a perfect, fully ordered crystal. r²SCAN, PBEsol and RPBE each relaxed it at 0 K within its space group, and searched its primitive cell for a lower electronic or magnetic state. Each keeps its own lattice. The main method is r²SCAN, whose lattice and moments any further method takes, with no such search. Spin–orbit coupling is left out unless it's named. The values are thermal means at 295 K over the interpolated bands' Fermi surface, of both spins. ρλ is the resistivity times the mean free path if every state has the same path, and at equal specularity and reflection a lower one usually means that walls and grain boundaries cost less. Its mean is that of the mean conductivity. The ballistic conductance is per area of the named plane. Sheets are counted in the double-zone scheme where the space group sticks bands together. These values have no lab check of their own.", "conventional_cell_by_method": {"r²SCAN": {"a_A": 3.899}, "PBEsol": {"a_A": 3.8834}, "RPBE": {"a_A": 3.9399}}, "primitive_cell_in_r²SCAN": {"vectors_A": [[3.899, 0.0, 0.0], [0.0, 3.899, 0.0], [0.0, 0.0, 3.899]], "fractional_sites": [["Ta", 0.0, 0.0, 0.0], ["Ir", 0.0, 0.5, 0.5], ["Ir", 0.5, 0.0, 0.5], ["Ir", 0.5, 0.5, 0.0]]}, "by_method": {"r²SCAN": {"rho_lambda_1e-16_ohm_m2": 13.8, "ballistic_conductance_1e15_S_m2": {"(001)": 0.56, "(110)": 0.531, "(111)": 0.542, "mean over all planes": 0.545}, "area_of_both_spins_per_A2": 22.2, "mean_speed_1e5_m_s": 8.12, "states_per_eV_and_atom": 0.27}, "PBEsol": {"rho_lambda_1e-16_ohm_m2": 12.9, "ballistic_conductance_1e15_S_m2": {"(001)": 0.597, "(110)": 0.566, "(111)": 0.578, "mean over all planes": 0.58}, "area_of_both_spins_per_A2": 23.7, "mean_speed_1e5_m_s": 7.71, "states_per_eV_and_atom": 0.311}, "RPBE": {"rho_lambda_1e-16_ohm_m2": 13.6, "ballistic_conductance_1e15_S_m2": {"(001)": 0.567, "(110)": 0.538, "(111)": 0.55, "mean over all planes": 0.552}, "area_of_both_spins_per_A2": 22.5, "mean_speed_1e5_m_s": 7.4, "states_per_eV_and_atom": 0.317}, "r²SCAN with spin–orbit coupling": {"rho_lambda_1e-16_ohm_m2": 14.5, "ballistic_conductance_1e15_S_m2": {"(001)": 0.534, "(110)": 0.506, "(111)": 0.516, "mean over all planes": 0.519}, "area_of_both_spins_per_A2": 21.2, "mean_speed_1e5_m_s": 7.51, "states_per_eV_and_atom": 0.279}, "LAK": {"rho_lambda_1e-16_ohm_m2": 14.6, "ballistic_conductance_1e15_S_m2": {"(001)": 0.529, "(110)": 0.502, "(111)": 0.512, "mean over all planes": 0.514}, "area_of_both_spins_per_A2": 21.0, "mean_speed_1e5_m_s": 8.19, "states_per_eV_and_atom": 0.252}, "TASK": {"rho_lambda_1e-16_ohm_m2": 13.7, "ballistic_conductance_1e15_S_m2": {"(001)": 0.561, "(110)": 0.533, "(111)": 0.545, "mean over all planes": 0.546}, "area_of_both_spins_per_A2": 22.3, "mean_speed_1e5_m_s": 8.47, "states_per_eV_and_atom": 0.259}, "HSE06": {"rho_lambda_1e-16_ohm_m2": 15.2, "ballistic_conductance_1e15_S_m2": {"(001)": 0.502, "(110)": 0.482, "(111)": 0.49, "mean over all planes": 0.492}, "area_of_both_spins_per_A2": 20.1, "mean_speed_1e5_m_s": 9.27, "states_per_eV_and_atom": 0.213}}, "mean_rho_lambda": {"range_across_methods_as_percent_of_their_mean": 16.0, "over_copper's_in_the_same_functional": {"r²SCAN": 2.1, "PBEsol": 1.98, "RPBE": 1.96, "r²SCAN with spin–orbit coupling": 2.2, "LAK": 2.21, "TASK": 2.09, "HSE06": 2.31}}, "sheets_in_r²SCAN_at_0_K_with_at_least_1_percent_of_the_area": [{"copies": 1, "form": "closed, around holes", "percent_of_the_area": 21.0, "mean_speed_1e5_m_s": 6.69}, {"copies": 3, "form": "closed, around electrons", "percent_of_the_area": 49.0, "mean_speed_1e5_m_s": 6.72}, {"copies": 1, "form": "closed, around holes", "percent_of_the_area": 16.0, "mean_speed_1e5_m_s": 10.1}, {"copies": 1, "form": "closed, around holes", "percent_of_the_area": 7.4, "mean_speed_1e5_m_s": 12.1}, {"copies": 1, "form": "closed, around holes", "percent_of_the_area": 6.5, "mean_speed_1e5_m_s": 13.7}], "percent_of_the_projected_states_within_0.1_eV_of_the_Fermi_level_in_r²SCAN": {"Ta s": 2, "Ta p": 1, "Ta d": 10, "Ir s": 3, "Ir p": 4, "Ir d": 81}, "run_times": ["r²SCAN relaxation of the crystal, with a search for lower electronic states, in the DFT code (4 atoms): 31 s on 32 vCPUs (AMD EPYC).", "PBEsol relaxation of the crystal, with a search for lower electronic states, in the DFT code (4 atoms): 44 s on 32 vCPUs (Intel Xeon).", "RPBE relaxation of the crystal, with a search for lower electronic states, in the DFT code (4 atoms): 44 s on 32 vCPUs (Intel Xeon).", "r²SCAN Fermi surface, in the DFT code (4 atoms): 14 s on 16 vCPUs (AMD EPYC).", "PBEsol Fermi surface, in the DFT code (4 atoms): 7 s on 16 vCPUs (AMD EPYC).", "RPBE Fermi surface, in the DFT code (4 atoms): 7 s on 16 vCPUs (Intel Xeon).", "r²SCAN with spin–orbit coupling Fermi surface, in the DFT code (4 atoms): 29 s on 16 vCPUs (Intel Xeon).", "LAK Fermi surface, in the DFT code (4 atoms): 21 s on 16 vCPUs (Intel Xeon).", "TASK Fermi surface, in the DFT code (4 atoms): 6 s on 16 vCPUs (AMD EPYC).", "HSE06 Fermi surface, in the DFT code (4 atoms): 66 s on 16 vCPUs (Intel Xeon)."]}